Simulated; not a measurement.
{"formula": "La3AgGeTe7", "space_group": "P6_3", "property": "effective masses", "method": {"name": "r²SCAN+rVV10 without spin–orbit coupling or phonons, as the bare bands' conductivity masses, averaged over each edge's carriers at 300 K", "program": "The DFT code and BoltzTraP2 26.3.1", "known_error": "In our tests against HSE06 with spin–orbit coupling, r²SCAN's mean masses were 8% off for the electrons of 12 semiconductors and 13% off for the holes of nine, which were mostly too light."}, "notes": ["A carrier's mass is the harmonic mean over directions.", "The distance to the next band is the least at one k-point, among the states within 0.1 eV of the edge.", "Spin–orbit coupling on its heavy atoms can change the masses markedly.", "Coordinates of k are in the reciprocal axes of the conventional cell.", "The remaining notes are on the crystal's structure and ground state.", "r²SCAN+rVV10 puts Cu's and Ag's filled d levels too high, so such a compound's gap is typically 0.6 to 1.1 eV too narrow, and can close.", "With spin–orbit coupling a gap in r²SCAN+rVV10 is usually too narrow, so it needn't be nearer the real one than the gap without."], "caution": "The crystal's structure or ground state is in some doubt; see the notes after the results.", "structure": {"cell": {"a": 11.553, "c": 6.587}, "sites": [["Ag", "2a", 0, 0, 0], ["La", "6c", 0.1305, 0.3562, 0.0337], ["Ge", "2b", "1/3", "2/3", 0.621], ["Te", "2b", "1/3", "2/3", 0.2329], ["Te", "6c", 0.0987, 0.2679, 0.5202], ["Te", "6c", 0.0965, 0.5791, 0.7795]], "relaxed_in": "r²SCAN+rVV10", "starting_structure": "a guess, made by putting other elements into another crystal's structure, and relaxing or resizing it with learned potentials"}, "values": {"electron_mass_mₑ": 0.4, "electron_masses_by_direction_mₑ": {"in the ab plane": 0.49, "along c": 0.3}, "electron_density_of_states_mass_mₑ": 0.62, "effective_density_of_conduction_states_at_300_K_per_cm3": 1.2e+19, "conduction_bottom_at": "near k = (0, 0, 0.35)", "distance_to_the_next_conduction_band_eV": 0.41, "hole_mass_mₑ": 0.63, "hole_masses_by_direction_mₑ": {"in the ab plane": 1.2, "along c": 0.33}, "hole_density_of_states_mass_mₑ": 0.79, "effective_density_of_valence_states_at_300_K_per_cm3": 1.8e+19, "valence_top_at": "Γ", "distance_to_the_next_valence_band_eV": 0.01}, "ground_state": {"method": "r²SCAN+rVV10", "program": "dft", "energy_above_hull_meV_per_atom": 4, "magnetic_order": "none"}, "notes_on_the_results": {"notes": ["The remaining notes are on the crystal's structure and ground state.", "The ground state's band edges weren't searched for again with spin–orbit coupling, so its gap with that may be too wide."]}, "run_times": {"this_property": ["r²SCAN+rVV10 single point with band energies, 6 runs (24 atoms, 45 k-points): from 18 s (bands at 16 k-points) to 8.7 min (bands at 320 k-points) on 16 vCPUs (AMD EPYC), summing to 23 min.", "BoltzTraP2, band interpolation and Boltzmann transport (24 atoms, 6 bands, 392 irreducible k-points): 8 s on 4 vCPUs (AMD EPYC).", "Together these used 6.3 vCPU-hours."]}}